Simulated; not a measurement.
{"formula": "CmPO4", "space_group": "P2_1/c", "property": "effective masses", "method": {"name": "r²SCAN without spin–orbit coupling or phonons, as the bare bands' conductivity masses, averaged over each edge's carriers at 300 K", "program": "The DFT code and BoltzTraP2 26.3.1"}, "notes": ["A carrier's mass is the harmonic mean over directions.", "The distance to the next band is the least at one k-point, among the states within 0.1 eV of the edge.", "The moments are held in their order, which a real crystal may have lost at 300 K. Another order, even of nearly the same energy, can halve or double a heavy mass.", "Values are capped at 50 mₑ. A heavier mass is only rough, and the interpolation's noise can make it far too light.", "In reality an actinide's 5f bands are much changed by spin–orbit coupling and by correlation, which are left out, so the figures for any edge that is made of them are only a rough guide.", "The remaining notes are on the crystal's structure and ground state.", "Nearly all the compounds of Cm from which the hull is built are copies of like elements' compounds, so a missing competing phase is likelier than usual.", "The gap in r²SCAN is typically 20 to 30% too narrow, by our tests.", "With spin–orbit coupling a gap in r²SCAN is usually too narrow, so it needn't be nearer the real one than the gap without.", "r²SCAN can choose the wrong magnetic order, or give one to a crystal that really has none."], "caution": "Some of these results are doubtful; see the notes after them.", "values": {"electron_mass_mₑ": "over 50", "electron_masses_by_direction_mₑ": {"at 9° from the normal to the bc plane": "over 50", "at 9° from c": "over 50", "along b": "over 50"}, "electron_density_of_states_mass_mₑ": "over 50", "distance_to_the_next_conduction_band_of_its_spin_eV": 0.0, "hole_mass_mₑ": 11, "hole_masses_by_direction_mₑ": {"at 11° from the normal to the bc plane": 6.4, "along b": 16, "at 11° from c": 17}, "hole_density_of_states_mass_mₑ": 13, "effective_density_of_valence_states_at_300_K_per_cm3": 1.2e+21, "distance_to_the_next_valence_band_of_its_spin_eV": 0.0}, "structure": {"cell": {"a": 6.405, "b": 6.959, "c": 8.119, "beta": 126.15}, "sites": [["Cm", "4e", 0.1846, 0.156, 0.2826], ["P", "4e", 0.3102, 0.6613, 0.1976], ["O", "4e", 0.1201, 0.6667, 0.6183], ["O", "4e", 0.189, 0.5042, 0.2498], ["O", "4e", 0.3391, 0.6022, 0.029], ["O", "4e", 0.4122, 0.2105, 0.1229]], "relaxed_in": "r²SCAN", "starting_structure": "a guess, made by putting other elements into another crystal's structure, with its cell estimated from like compounds, by learned potentials and a fit to DFT's volumes"}, "ground_state": {"method": "r²SCAN", "program": "dft", "energy_above_hull_meV_per_atom": 0, "magnetic_order": "antiferromagnetic"}, "notes_on_the_results": {"notes": ["Electrons: 190 mₑ at 9° from the normal to the bc plane, 340 at 9° from c and 350 along b, with a harmonic mean of 270. Their density-of-states mass, with all bands and valleys, is 54 mₑ. At the edge's own wavevector, the next band of its spin lies 0.02 eV higher. Among the states within 0.1 eV of the edge, that vertical distance falls to zero.", "Two bands of one spin meet at the valence top, to within 5 meV.", "The magnetic cell is twice as large as the crystal's primitive cell. That folds the bands, so the next band can be the same one, brought from another wavevector.", "A check of the slopes at some points suggests that the interpolation makes the electrons about 11% too heavy.", "The remaining notes are on the crystal's structure and ground state.", "The ground state's band edges weren't searched for again with spin–orbit coupling, so its gap with that may be too wide."], "on_the_method": {"known_error": "We have no test on magnets or on bands as narrow as its electrons' and holes', whose masses depend strongly on the functional, and whose real carriers often hop as small polarons."}}, "run_times": {"this_property": ["r²SCAN single point with band energies, 9 runs (48 atoms, 72 k-points, spin-polarised): from 2.0 min (bands at 1 k-point) to 35 min (bands at 160 k-points) on 16 vCPUs (Intel Xeon), summing to 2.1 h.", "BoltzTraP2, band interpolation and Boltzmann transport (48 atoms, 92 bands, 264 irreducible k-points): 16 s on 4 vCPUs (AMD EPYC).", "Together these used 33 vCPU-hours."]}}